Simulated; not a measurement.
{"material": "P6₃/mmc Ti₃Al(20-21) on I-42m Cu₂ZnSiTe₄(103)", "family": "metals on semiconductors and insulators", "design": {"substrate": "Cu2ZnSiTe4", "film": "Ti3Al", "fit": 1}, "method": "One abrupt interface between two stoichiometric slabs in vacuum, at 0 K, with the film strained to the substrate. Indices are on the axes of each space group's standard setting. Each crystal was relaxed beforehand in r²SCAN+rVV10 in VASP. The learned potential PET-MAD ranked its faces and endings, and with D3 chose the arrangement, and but for magnetic metals and some other magnets set the film's thinning and inner displacements and each slab's far face, which DFT holds as they are. r²SCAN+rVV10 in our DFT code (PAW, 480 eV, dipole correction) relaxed up to 6 Å on each side of the interface, and the same atoms of each slab alone, for up to three pairs of endings. The values are those of the pair with the highest work of separation less the cost of its two cuts, which is the potential's less what the bare slabs gain in DFT. Band edges are those of the unstrained bulk crystals in HSE06, plus any spin–orbit shift from r²SCAN in VASP, lined up by the atoms' potentials in each slab's middle, and followed to the interface along any field there.", "check_against_measurements": {"summary": "The barriers were compared with published measurements on 249 pairs, whatever face was measured and with a pair's two barriers related by its measured gap, and were 0.45 eV off for electrons and 0.53 for holes (root mean square), with the largest misses on wide gaps. Their differences between two substrates under one metal beat predicting none, though for electrons only narrowly without the gaps of over 5 eV, but those between two metals on one substrate didn't: they were 0.44 eV off against 0.38, though 70% of those measured at 0.2 eV or more had the right sign. The works were compared with those of 62 pairs, mostly from liquid drops on ceramics or glass and then raised by 28% (the median by which the solid metals' calculated surface energies exceed their liquids' measured surface tensions), and were 0.76 J/m² too high on average, most of all on nitrides, SiC and diamond, and their differences were worse than predicting none (1.04 against 0.54 J/m²). The dipole is unchecked. Where two metals' barriers were calculated to differ by 0.65 eV or more, the measured difference was typically a third of that, so a ranking of metals is the calculation's, and may not hold in real contacts. The 25 electron barriers that were calculated at 0.6 eV or less, with 1.5 eV or more for holes, were 0.5 eV too low on average. About a fifth of the library was added after this comparison: most of its magnets, ordered alloys and semimetals, every crystal of over 24 atoms, and those with Pr, Nd or a noble gas. Eleven electron barriers with those metals, seven of them Cr's, were then 0.77 eV off, or 0.43 without Cr on BN, which was 2.2 eV too low. Three more were stopped unfinished.", "properties": {"electron barrier": {"bar": "missed, with an error in a change of substrate of 0.63 eV, against a bar of 0.40 and 1.31 for predicting no change", "least_change_taken_as_resolved": "0.65 eV"}, "hole barrier": {"bar": "missed, with an error in a change of substrate of 0.80 eV, against a bar of 0.40 and 1.71 for predicting no change", "least_change_taken_as_resolved": "0.8 eV"}}, "failed": {"a barrier's change between two metals on one substrate": "an error of 0.44 eV, against a bar of 0.40 and 0.38 for predicting no change", "work of separation": "an error in a change of 1.04 J/m², against a bar of 0.45 and 0.54 for predicting no change"}}, "known_limit": "Against measurements of liquid metals on crystals with a gap, this method's works of separation did worse than predicting no change. They are those of ideal, clean faces, and can be many times the measured ones, above all on diamond, SiC and nitrides. Our DFT code often warns that a k-mesh, which is shifted off Γ, lacks the crystal's symmetry. For 107 bulk crystals with that warning, the HSE06 gaps were within 0.1 eV of VASP's. Its effect on the slabs is untested.", "warnings": ["Nothing tests how far the two crystals would react in time, or whether this interface could be grown. Other faces, endings or oxygen contents can give very different values."], "caution": "Some of these results are doubtful; see the notes after them.", "substrate": {"formula": "Cu2ZnSiTe4", "space_group": "I-42m", "lattice_lengths_A": [5.952, 5.952, 11.845], "face": "(103)", "cells_in_the_ending": 1, "outer_planes_before_relaxing": "Te, Si at 0.5 Å, Te at 1.0 Å, Cu at 1.3 Å", "on_the_relaxed_bare_face": "each element's outermost atom lies at a depth of 0.0 Å for Te, 1.1 Å for Si, 1.8 Å for Cu and 2.1 Å for Zn", "hse06_gap_eV": 0.88, "r2scan_rvv10_gap_without_spin_orbit_coupling_eV": 0.5, "spin_orbit_coupling_included": true, "bare_ionisation_energy_eV": 4.97, "bare_electron_affinity_eV": 4.09}, "film": {"formula": "Ti3Al", "space_group": "P6_3/mmc", "lattice_lengths_A": [5.74, 5.74, 4.624], "face": "(20-21)", "cells_in_the_ending": 1, "outer_planes_before_relaxing": "Ti₃Al, Ti₃Al at 0.4 Å, Ti₃Al at 2.2 Å, Ti₃Al at 2.6 Å", "on_the_relaxed_bare_face": "each element's outermost atom lies at a depth of 0.0 Å for Ti and 0.0 Å for Al", "note": "The lattice lengths are the unstrained crystal's, and the bare levels the strained film's.", "bare_work_function_eV": 4.01}, "fit": "1 cell of Ti₃Al(20-21) on 1 of Cu₂ZnSiTe₄(103), with [1-210] along [010], in 63.8 Å² and 104 atoms; the film is strained by +3.7% and +2.1% in the plane and −2.2% along its normal", "values": {"electron_barrier_eV": 0.44, "hole_barrier_eV": 0.43, "work_of_separation_J_per_m2": 2.39, "shortest_distance_across_A": 2.5, "interface_dipole_eV": -0.53}, "standard_errors": {"work_of_separation_J_per_m2": 0.03, "electron_barrier_eV": 0.09, "hole_barrier_eV": 0.09, "interface_dipole_eV": 0.03, "shortest_distance_across_A": 0.04}, "definitions": {"electron_barrier_eV": "The substrate's conduction edge less the Fermi level.", "hole_barrier_eV": "The Fermi level less the substrate's valence edge.", "work_of_separation_J_per_m2": "The energy to part the interface into two relaxed slabs, with the film still strained.", "shortest_distance_across_A": "The shortest distance between an atom of the substrate and one of the film.", "interface_dipole_eV": "How far joining raises the film's levels against the substrate's, from where a common vacuum level puts them.", "standard_errors": "Rough allowances for tied endings, a field in a slab, charge in r²SCAN's bands or a semimetal's gap on the k-mesh. They aren't statistical, and leave out the method's own error."}, "search": ["the learned potential PET-MAD, with D3's dispersion, relaxed 32 placings of 2 pairs of endings, and has a work of separation of 2.50 J/m² for this one", "Cu₂ZnSiTe₄ ends, before relaxing and in one cell of its face, in Te, Si at 0.5 Å, Te at 1.0 Å, Cu at 1.3 Å", "Ti₃Al ends, before relaxing and in one cell of its face, in Ti₃Al, Ti₃Al at 0.4 Å, Ti₃Al at 2.2 Å, Ti₃Al at 2.6 Å"], "other_endings": ["in the same DFT with Cu₂ZnSiTe₄ ending in Cu, Te at 0.4 Å, Zn at 0.8 Å, Te at 1.3 Å, which ranks 0.07 J/m² behind: electron barrier 0.63 eV, hole barrier 0.25 eV, dipole −0.59 eV and work of separation 2.32 J/m², with a bare ionisation energy of 4.86 eV for Cu₂ZnSiTe₄ and Al–Cu nearest across (its joined cell's furthest atom, of Cu, moved 2.88 Å; less sure, for charge in r²SCAN's own bands and a rearranged joined cell)", "another pair of endings ties with the first, in this ranking or in the potential's alone, so its values could have come first"], "bonding": "shortest distance across 2.50 Å (Al–Cu, the film's atom first); contacts within 1.17 times their covalent radii and 0.7 Å of both atoms' shortest: Al–Cu 1.6 per nm² at 2.50 Å, Ti–Si 6.3 per nm² at 2.50–2.58 Å, Ti–Cu 3.1 per nm² at 2.66–3.18 Å, Ti–Te 11.0 per nm² at 2.66–3.06 Å, Al–Te 1.6 per nm² at 2.88 Å", "structure": {"cell_A": [[5.952, 0.0, 0.0], [-2.976, 10.714, 0.0], [0.0, 0.0, 48.0]], "symbols": "Cu Te Zn Te Cu Te Si Te Cu Te Zn Te Cu Te Si Te Cu Te Zn Te Cu Te Si Te Cu Te Zn Te Cu Te Si Te Cu Te Zn Te Cu Te Si Te Cu Te Zn Te Cu Te Si Te Cu Te Zn Te Cu Te Si Te Ti Ti Al Ti Ti Al Ti Ti Ti Ti Al Ti Ti Al Ti Ti Ti Ti Al Ti Ti Al Ti Ti Ti Ti Al Ti Ti Al Ti Ti Ti Ti Al Ti Ti Al Ti Ti Ti Ti Al Ti Ti Al Ti Ti", "substrate_atoms": 56, "positions_from_the_learned_potential_A": [[3.16, 0.98, 7.46], [1.93, 10.18, 6.77], [0.62, 8.13, 7.86], [1.78, 5.98, 7.21], [0.37, 4.57, 8.62], [1.34, 2.14, 8.54], [-2.86, 10.65, 8.96], [-1.52, 8.52, 9.41], [2.69, 6.52, 9.53], [4.42, 4.61, 10.21], [3.01, 2.4, 10.59], [4.52, 0.25, 11.0], [0.0, 8.96, 11.4], [1.45, 6.9, 11.76], [-0.0, 4.86, 12.23], [1.44, 2.81, 12.72], [-0.0, 0.75, 13.05], [-1.44, 9.47, 13.45], [2.98, 7.34, 13.88], [-1.44, 5.21, 14.31], [2.98, 3.23, 14.7], [4.42, 1.16, 15.04], [-0.0, 9.82, 15.52], [1.44, 7.77, 16.01], [-0.0, 5.71, 16.34], [1.54, 3.72, 16.74], [-0.0, 1.59, 17.17], [-1.44, 10.17, 17.6], [2.98, 8.19, 17.99], [-1.54, 6.12, 18.33], [2.98, 4.07, 18.81], [4.42, 2.02, 19.3], [-0.0, 10.67, 19.63], [1.54, 8.68, 20.03], [-0.0, 6.55, 20.46], [1.54, 4.42, 20.89], [-0.0, 2.43, 21.28], [1.44, 0.36, 21.62], [2.98, 9.03, 22.1], [-1.54, 6.98, 22.59], [2.98, 4.91, 22.92], [4.51, 2.92, 23.32], [2.96, 0.84, 23.75], [1.49, 9.41, 24.14], [0.03, 7.39, 24.56], [1.36, 5.25, 24.84], [-0.06, 3.2, 25.48], [1.54, 1.29, 25.98], [3.02, 9.97, 26.07], [-1.52, 7.93, 26.51], [3.12, 5.72, 26.72], [4.44, 3.67, 27.76], [2.65, 1.77, 28.33], [1.55, 10.6, 28.11], [-1.38, 8.35, 29.09], [1.37, 6.47, 28.52], [3.09, 6.47, 41.23], [0.04, 6.47, 41.23], [1.57, 1.07, 41.22], [4.54, 1.13, 41.23], [1.57, 4.05, 40.81], [4.54, 4.06, 40.92], [0.1, 9.42, 40.83], [3.03, 9.42, 40.83], [3.12, 2.32, 39.21], [0.02, 2.32, 39.21], [-1.41, 7.71, 39.16], [1.57, 7.66, 39.21], [-1.4, 10.56, 38.74], [1.57, 10.58, 38.78], [0.03, 5.25, 38.75], [3.11, 5.25, 38.76], [0.13, 8.87, 37.05], [3.01, 8.87, 37.06], [4.55, 3.54, 37.0], [1.57, 3.55, 37.05], [-1.4, 6.41, 36.62], [1.57, 6.42, 36.65], [0.03, 1.09, 36.62], [3.11, 1.09, 36.62], [0.14, 4.69, 34.91], [2.99, 4.69, 34.92], [1.57, 10.1, 34.9], [-1.41, 10.1, 34.91], [4.56, 2.24, 34.51], [1.57, 2.24, 34.5], [3.02, 7.62, 34.52], [0.14, 7.62, 34.5], [0.08, 0.57, 32.72], [3.05, 0.56, 32.76], [1.59, 5.87, 32.72], [-1.42, 5.96, 32.85], [1.59, 8.79, 32.44], [-1.41, 8.83, 32.42], [3.1, 3.45, 32.35], [0.19, 3.46, 32.3], [3.06, 7.07, 30.7], [0.1, 7.13, 30.77], [1.59, 1.72, 30.6], [4.46, 1.97, 30.31], [1.88, 4.41, 30.15], [-1.26, 4.76, 30.39], [0.08, 10.04, 30.28], [3.07, 9.99, 30.29]], "relaxed_positions_A": [[3.16, 0.98, 7.46], [1.93, 10.18, 6.77], [0.62, 8.13, 7.86], [1.78, 5.98, 7.21], [0.37, 4.57, 8.62], [1.34, 2.14, 8.54], [-2.86, 10.65, 8.96], [-1.52, 8.52, 9.41], [2.69, 6.52, 9.53], [4.42, 4.61, 10.21], [3.01, 2.4, 10.59], [4.52, 0.25, 11.0], [0.0, 8.96, 11.4], [1.45, 6.9, 11.76], [0.0, 4.86, 12.23], [1.44, 2.81, 12.72], [0.0, 0.75, 13.05], [-1.44, 9.47, 13.45], [2.98, 7.34, 13.88], [-1.44, 5.21, 14.31], [2.98, 3.23, 14.7], [4.42, 1.16, 15.04], [0.0, 9.82, 15.52], [1.44, 7.77, 16.01], [0.0, 5.71, 16.34], [1.54, 3.72, 16.74], [0.0, 1.59, 17.17], [-1.44, 10.17, 17.6], [2.98, 8.19, 17.99], [-1.54, 6.12, 18.33], [2.98, 4.07, 18.81], [4.42, 2.02, 19.3], [0.0, 10.67, 19.63], [1.54, 8.68, 20.03], [0.0, 6.55, 20.46], [1.54, 4.42, 20.89], [0.0, 2.43, 21.28], [1.44, 0.36, 21.62], [2.98, 9.03, 22.1], [-1.54, 6.98, 22.59], [2.98, 4.91, 22.92], [4.51, 2.92, 23.32], [2.95, 0.85, 23.76], [1.5, 9.44, 24.14], [0.05, 7.41, 24.53], [1.35, 5.26, 24.83], [-0.05, 3.21, 25.47], [1.55, 1.3, 26.0], [3.0, 9.99, 26.08], [-1.52, 7.93, 26.46], [3.12, 5.71, 26.68], [4.45, 3.68, 27.75], [2.66, 1.79, 28.36], [1.54, 10.59, 28.15], [-1.37, 8.35, 28.99], [1.44, 6.52, 28.55], [3.12, 6.45, 41.27], [0.07, 6.45, 41.27], [1.59, 1.05, 41.26], [4.57, 1.11, 41.27], [1.59, 4.03, 40.86], [4.57, 4.03, 40.96], [0.12, 9.4, 40.87], [3.06, 9.4, 40.87], [3.14, 2.3, 39.25], [0.05, 2.3, 39.25], [-1.38, 7.69, 39.2], [1.6, 7.64, 39.25], [-1.38, 10.54, 38.78], [1.6, 10.56, 38.82], [0.06, 5.23, 38.79], [3.13, 5.23, 38.8], [0.15, 8.85, 37.1], [3.04, 8.85, 37.1], [4.57, 3.52, 37.04], [1.6, 3.53, 37.09], [-1.38, 6.39, 36.66], [1.6, 6.39, 36.7], [0.06, 1.06, 36.66], [3.14, 1.06, 36.66], [0.18, 4.67, 34.93], [3.02, 4.68, 34.95], [1.59, 10.09, 34.92], [-1.38, 10.11, 34.94], [4.58, 2.23, 34.53], [1.6, 2.22, 34.52], [3.03, 7.62, 34.56], [0.17, 7.62, 34.55], [0.11, 0.55, 32.75], [3.1, 0.56, 32.76], [1.61, 5.88, 32.74], [-1.38, 5.96, 32.89], [1.62, 8.78, 32.46], [-1.39, 8.83, 32.44], [3.1, 3.47, 32.36], [0.19, 3.46, 32.31], [3.13, 7.09, 30.7], [0.09, 7.15, 30.75], [1.59, 1.71, 30.61], [4.46, 2.0, 30.3], [1.81, 4.4, 30.18], [-1.29, 4.77, 30.4], [-0.0, 9.99, 30.29], [3.04, 9.93, 30.31]], "largest_force_eV_per_A": 0.022}, "notes_on_the_results": {"warnings": ["The joined cell has rearranged, moving an atom of Si in Cu₂ZnSiTe₄ by 1.4 Å, and another search could end elsewhere.", "The crystals have begun to react or mix, and the values include that. These atoms have lost at least half of their shortest bonds to their own crystal, and are bonded to the other: 1 Si of Cu₂ZnSiTe₄ (from Te to Ti) and 1 Te of Cu₂ZnSiTe₄ (from Si to Ti)."]}, "run_times": ["structure search with the learned potential PET-MAD and D3 (104 atoms): 248 s on 16 vCPUs (AMD EPYC).", "r²SCAN+rVV10 potentials and edges of a bulk crystal in our DFT code (8 atoms): 8 s on 16 vCPUs (AMD EPYC).", "HSE06 band edges of a bulk crystal in our DFT code (8 atoms): 17 s on 16 vCPUs (AMD EPYC).", "r²SCAN+rVV10 relaxation of a slab in our DFT code, 5 runs (48 to 104 atoms): 97 to 545 s each on 16 vCPUs (Intel Xeon).", "r²SCAN+rVV10 single point of a slab in our DFT code, 5 runs (48 to 104 atoms): 65 to 637 s each on 16 vCPUs (Intel Xeon)."]}